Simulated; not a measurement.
{"material": "Pnma Sr₃GeO(100) on F-43m ZnTe(110)", "family": "junctions of semiconductors and insulators", "design": {"substrate": "ZnTe", "film": "Sr3GeO", "fit": 1}, "method": "One abrupt interface between two stoichiometric slabs in vacuum, at 0 K, with the film strained to the substrate. Indices are on the axes of each space group's standard setting. Each crystal was relaxed beforehand in r²SCAN+rVV10 in VASP. The learned potential PET-MAD ranked its faces and endings, and with D3 chose the arrangement, and but for magnetic metals and some other magnets set the film's thinning and inner displacements and each slab's far face, which DFT holds as they are. r²SCAN+rVV10 in our DFT code (PAW, 480 eV, dipole correction) relaxed up to 6 Å on each side of the interface, and the same atoms of each slab alone, for up to three pairs of endings. The values are those of the pair with the highest work of separation less the cost of its two cuts, which is the potential's less what the bare slabs gain in DFT. Band edges are those of the unstrained bulk crystals in HSE06, plus any spin–orbit shift from r²SCAN in VASP, lined up by the atoms' potentials in each slab's middle, and followed to the interface along any field there.", "check_against_measurements": {"summary": "The valence offsets were compared with published measurements on 103 pairs, whatever face was measured, and the conduction offsets on 40, many of them derived from measured gaps. They were 0.91 and 0.93 eV off (root mean square). Half of the valence offsets were within 0.38 eV, but 19 missed by over 1 eV, and the worst by 3.9 eV. Sorted afterwards, those with a face that is said to be made neutral by a partly filled plane, or with a warning of a field, did no better than predicting no change, and those with a gap of over 6 eV were about 1.2 eV off. The work and the dipole are unchecked. About a fifth of the library was added after this comparison: most of its magnets, ordered alloys and semimetals, every crystal of over 24 atoms, and those with Pr, Nd or a noble gas.", "properties": {"valence offset": {"bar": "missed, with a mean error in a change of 0.92 eV, against a bar of 0.35 and 1.76 for predicting no change", "least_change_taken_as_resolved": "0.95 eV"}, "conduction offset": {"bar": "missed, with a mean error in a change of 0.70 eV, against a bar of 0.35 and 1.42 for predicting no change", "least_change_taken_as_resolved": "0.95 eV"}}}, "known_limit": "Our DFT code often warns that a k-mesh, which is shifted off Γ, lacks the crystal's symmetry. For 107 bulk crystals with that warning, the HSE06 gaps were within 0.1 eV of VASP's. Its effect on the slabs is untested.", "warnings": ["Nothing tests how far the two crystals would react in time, or whether this interface could be grown. Other faces, endings or oxygen contents can give very different values."], "caution": "Some of these results are doubtful; see the notes after them.", "substrate": {"formula": "ZnTe", "space_group": "F-43m", "lattice_lengths_A": [6.085, 6.085, 6.085], "face": "(110)", "cells_in_the_ending": 1, "outer_planes_before_relaxing": "ZnTe, ZnTe at 2.2 Å", "on_the_relaxed_bare_face": "each element's outermost atom lies at a depth of 0.0 Å for Te and 0.7 Å for Zn", "hse06_gap_eV": 2.03, "r2scan_rvv10_gap_without_spin_orbit_coupling_eV": 1.83, "spin_orbit_coupling_included": true, "bare_ionisation_energy_eV": 5.37, "bare_electron_affinity_eV": 3.34}, "film": {"formula": "Sr3GeO", "space_group": "Pnma", "lattice_lengths_A": [7.117, 10.069, 7.128], "face": "(100)", "cells_in_the_ending": 1, "outer_planes_before_relaxing": "Sr₂, Sr₂Ge₂O₂ at 1.6 Å", "on_the_relaxed_bare_face": "each element's outermost atom lies at a depth of 0.0 Å for Sr, 1.4 Å for O and 1.4 Å for Ge", "note": "The lattice lengths are the unstrained crystal's, and the bare levels the strained film's.", "hse06_gap_eV": 0.66, "r2scan_rvv10_gap_without_spin_orbit_coupling_eV": 0.51, "spin_orbit_coupling_included": true, "bare_ionisation_energy_eV": 2.25, "bare_electron_affinity_eV": 1.59}, "fit": "1 cell of Sr₃GeO(100) on 3 of ZnTe(110), with [001] along [1-1-2], in 78.6 Å² and 124 atoms; the film is strained by +4.7% and +4.6% in the plane and −2.3% along its normal", "values": {"valence_offset_eV": 1.08, "conduction_offset_eV": -0.3, "work_of_separation_J_per_m2": 1.21, "shortest_distance_across_A": 2.26, "interface_dipole_eV": -2.04, "alignment": "straddling (type I), with the lower conduction edge in Sr₃GeO and the higher valence edge in Sr₃GeO"}, "standard_errors": {}, "definitions": {"valence_offset_eV": "The film's valence edge less the substrate's.", "conduction_offset_eV": "The film's conduction edge less the substrate's.", "work_of_separation_J_per_m2": "The energy to part the interface into two relaxed slabs, with the film still strained.", "shortest_distance_across_A": "The shortest distance between an atom of the substrate and one of the film.", "interface_dipole_eV": "How far joining raises the film's levels against the substrate's, from where a common vacuum level puts them."}, "search": ["the learned potential PET-MAD, with D3's dispersion, relaxed 48 placings of 2 pairs of endings, and has a work of separation of 1.28 J/m² for this one", "ZnTe ends, before relaxing and in one cell of its face, in ZnTe, ZnTe at 2.2 Å", "Sr₃GeO ends, before relaxing and in one cell of its face, in Sr₂, Sr₂Ge₂O₂ at 1.6 Å"], "other_endings": ["in the same DFT with Sr₃GeO ending in Sr, Sr at 0.3 Å, Sr₂Ge₂O₂ at 2.0 Å (the cut goes through a plane of Sr₂, and leaves it partly filled, with Sr), which ranks 0.14 J/m² behind: valence offset +1.10 eV, conduction offset −0.28 eV, dipole −2.07 eV and work of separation 1.14 J/m², with a bare ionisation energy of 2.20 eV for Sr₃GeO and Ge–Zn nearest across (its joined cell's furthest atom, of Zn, moved 2.81 Å; less sure, for a rearranged joined cell and a rearranged bare slab)"], "bonding": "shortest distance across 2.26 Å (Ge–Zn, the film's atom first); contacts within 1.17 times their covalent radii and 0.7 Å of both atoms' shortest: Ge–Zn 2.5 per nm² at 2.26–2.33 Å, Sr–Te 10.2 per nm² at 3.23–3.70 Å", "structure": {"cell_A": [[4.303, 6.085, 0.0], [-8.606, 6.085, 0.0], [0.0, 0.0, 56.0]], "symbols": "Zn Te Zn Te Zn Te Zn Te Zn Te Zn Te Zn Te Zn Te Zn Te Zn Te Zn Te Zn Te Zn Te Zn Te Zn Te Zn Te Zn Te Zn Te Zn Te Zn Te Zn Te Zn Te Zn Te Zn Te Zn Te Zn Te Zn Te Sr Sr Ge Sr O O Sr Ge Sr Sr Sr Sr Ge Sr O O Sr Ge Sr Sr Sr Sr Ge Sr O O Sr Ge Sr Sr Sr Sr Ge Sr O O Sr Ge Sr Sr Sr Sr Ge Sr O O Sr Ge Sr Sr Sr Sr Ge Sr O O Sr Ge Sr Sr Sr Sr Ge Sr O O Sr Ge Sr Sr", "substrate_atoms": 54, "positions_from_the_learned_potential_A": [[-4.31, 5.62, 7.46], [-2.15, 10.49, 6.74], [-2.15, 9.14, 9.0], [-4.31, 7.61, 9.1], [-4.3, 12.16, 11.25], [-2.15, 10.63, 11.21], [-2.15, 9.13, 13.37], [-4.3, 7.61, 13.37], [-4.3, 6.09, 15.52], [-2.15, 10.65, 15.52], [-2.15, 9.13, 17.67], [-4.3, 7.61, 17.67], [-4.26, 6.09, 19.78], [-6.42, 4.59, 19.8], [-2.0, 9.16, 21.91], [-4.19, 7.65, 21.96], [-4.15, 5.73, 23.68], [-6.55, 4.84, 24.06], [-4.31, 11.7, 7.46], [2.15, 4.4, 6.74], [2.15, 3.06, 9.0], [-0.0, 1.53, 9.1], [0.0, 6.07, 11.25], [2.15, 4.55, 11.21], [-6.45, 9.13, 13.37], [-0.0, 1.52, 13.37], [0.0, 0.0, 15.52], [2.15, 4.56, 15.52], [2.15, 3.04, 17.67], [-0.0, 1.52, 17.67], [-4.32, 12.13, 19.76], [2.12, 4.58, 19.8], [-6.51, 8.98, 21.79], [-0.04, 1.44, 21.88], [-4.91, 9.22, 25.67], [2.04, 4.18, 24.09], [-0.01, 5.62, 7.46], [-2.15, 4.4, 6.74], [-2.15, 3.06, 9.0], [-0.0, 7.61, 9.1], [-4.3, 6.07, 11.25], [-2.15, 4.55, 11.21], [-2.15, 3.04, 13.37], [0.0, 7.61, 13.37], [-0.0, 6.09, 15.52], [-2.15, 4.56, 15.52], [-2.15, 3.04, 17.67], [-0.0, 7.61, 17.67], [-0.02, 6.16, 19.91], [-2.14, 4.58, 19.83], [-2.17, 2.93, 21.86], [-0.01, 7.51, 22.24], [0.0, 5.07, 25.54], [-2.18, 4.13, 24.32], [-2.79, 5.84, 49.26], [1.4, 2.88, 49.26], [-4.32, 8.37, 47.89], [-2.17, 2.28, 47.93], [-3.95, 4.19, 47.9], [0.24, 1.22, 47.9], [-6.15, 5.77, 47.73], [0.07, 5.43, 47.81], [-1.26, 8.49, 46.68], [3.39, 5.2, 46.68], [-2.96, 5.2, 45.91], [0.85, 2.5, 45.91], [-6.29, 5.56, 44.54], [0.44, 5.96, 44.5], [-1.95, 7.12, 44.51], [2.33, 4.1, 44.51], [-4.33, 8.35, 44.51], [-2.01, 2.51, 44.38], [-1.04, 8.99, 42.96], [3.79, 5.57, 42.96], [-2.67, 5.57, 42.61], [1.12, 2.9, 42.61], [-4.12, 8.65, 41.13], [-2.22, 2.2, 41.08], [-4.12, 4.08, 41.05], [0.18, 1.04, 41.05], [-6.02, 5.96, 41.02], [0.18, 5.59, 40.96], [-1.27, 8.67, 39.48], [3.55, 5.26, 39.48], [-2.9, 5.26, 39.14], [0.88, 2.59, 39.14], [-6.28, 5.59, 37.65], [0.43, 5.96, 37.6], [-1.97, 7.12, 37.57], [2.33, 4.08, 37.57], [-4.37, 8.28, 37.54], [-1.97, 2.57, 37.48], [-1.04, 8.99, 36.0], [3.79, 5.57, 36.0], [-2.67, 5.57, 35.66], [1.12, 2.9, 35.66], [-4.12, 8.65, 34.17], [-2.22, 2.2, 34.12], [-4.12, 4.08, 34.09], [0.18, 1.04, 34.09], [-6.02, 5.96, 34.06], [0.18, 5.59, 34.01], [-1.27, 8.67, 32.52], [3.55, 5.26, 32.52], [-2.9, 5.26, 32.18], [0.88, 2.59, 32.18], [-6.32, 5.63, 30.78], [0.45, 5.88, 30.71], [-2.03, 7.12, 30.67], [2.35, 4.08, 30.62], [-4.4, 8.31, 30.72], [-1.98, 2.56, 30.7], [-0.97, 8.99, 29.22], [3.77, 5.71, 28.94], [-2.66, 5.78, 28.55], [1.43, 3.0, 28.38], [-3.84, 8.58, 27.58], [-2.08, 2.61, 27.55], [-4.2, 4.03, 27.41], [0.23, 1.2, 27.23], [-5.95, 5.79, 27.2], [0.45, 6.1, 27.59], [-0.83, 8.49, 25.63], [-0.45, 0.72, 24.99]], "relaxed_positions_A": [[-4.31, 5.62, 7.46], [-2.15, 10.49, 6.74], [-2.15, 9.14, 9.0], [-4.31, 7.61, 9.1], [-4.3, 12.16, 11.25], [-2.15, 10.63, 11.21], [-2.15, 9.13, 13.37], [-4.3, 7.61, 13.37], [-4.3, 6.09, 15.52], [-2.15, 10.65, 15.52], [-2.15, 9.13, 17.67], [-4.3, 7.61, 17.67], [-4.26, 6.08, 19.8], [-6.43, 4.59, 19.8], [-2.0, 9.17, 21.93], [-4.19, 7.65, 21.94], [-4.16, 5.76, 23.7], [-6.55, 4.85, 24.03], [-4.31, 11.7, 7.46], [2.15, 4.4, 6.74], [2.15, 3.06, 9.0], [-0.0, 1.53, 9.1], [0.0, 6.07, 11.25], [2.15, 4.55, 11.21], [-6.45, 9.13, 13.37], [0.0, 1.52, 13.37], [0.0, 0.0, 15.52], [2.15, 4.56, 15.52], [2.15, 3.04, 17.67], [0.0, 1.52, 17.67], [-4.34, 12.12, 19.77], [2.11, 4.55, 19.81], [-6.52, 8.95, 21.82], [-0.07, 1.42, 21.89], [-4.83, 9.16, 25.69], [2.01, 4.06, 24.15], [-0.01, 5.62, 7.46], [-2.15, 4.4, 6.74], [-2.15, 3.06, 9.0], [-0.0, 7.61, 9.1], [-4.3, 6.07, 11.25], [-2.15, 4.55, 11.21], [-2.15, 3.04, 13.37], [0.0, 7.61, 13.37], [0.0, 6.09, 15.52], [-2.15, 4.56, 15.52], [-2.15, 3.04, 17.67], [0.0, 7.61, 17.67], [-0.03, 6.15, 19.92], [-2.14, 4.57, 19.82], [-2.18, 2.95, 21.88], [-0.01, 7.51, 22.21], [0.01, 5.08, 25.57], [-2.2, 4.15, 24.31], [-2.79, 5.85, 49.29], [1.41, 2.89, 49.29], [-4.31, 8.38, 47.91], [-2.16, 2.28, 47.95], [-3.95, 4.19, 47.93], [0.24, 1.23, 47.93], [-6.15, 5.78, 47.76], [0.07, 5.44, 47.83], [-1.25, 8.49, 46.7], [3.39, 5.21, 46.7], [-2.96, 5.2, 45.94], [0.86, 2.51, 45.93], [-6.29, 5.57, 44.56], [0.44, 5.97, 44.52], [-1.94, 7.13, 44.53], [2.34, 4.1, 44.54], [-4.32, 8.35, 44.53], [-2.0, 2.51, 44.41], [-1.04, 8.99, 42.98], [3.79, 5.58, 42.98], [-2.66, 5.58, 42.64], [1.12, 2.91, 42.63], [-4.11, 8.66, 41.15], [-2.22, 2.2, 41.1], [-4.12, 4.08, 41.07], [0.19, 1.04, 41.07], [-6.02, 5.97, 41.04], [0.18, 5.6, 40.98], [-1.27, 8.67, 39.5], [3.56, 5.26, 39.5], [-2.9, 5.26, 39.16], [0.88, 2.59, 39.16], [-6.27, 5.6, 37.67], [0.44, 5.97, 37.62], [-1.96, 7.13, 37.59], [2.34, 4.08, 37.59], [-4.37, 8.29, 37.57], [-1.97, 2.57, 37.5], [-1.04, 8.99, 36.02], [3.79, 5.58, 36.02], [-2.66, 5.58, 35.68], [1.12, 2.91, 35.68], [-4.11, 8.66, 34.19], [-2.22, 2.2, 34.14], [-4.12, 4.08, 34.11], [0.19, 1.04, 34.11], [-6.02, 5.97, 34.09], [0.18, 5.6, 34.03], [-1.27, 8.67, 32.55], [3.56, 5.26, 32.54], [-2.9, 5.26, 32.2], [0.88, 2.59, 32.2], [-6.29, 5.65, 30.72], [0.42, 5.88, 30.74], [-2.01, 7.12, 30.69], [2.36, 4.08, 30.62], [-4.38, 8.33, 30.76], [-1.99, 2.55, 30.71], [-0.91, 8.99, 29.24], [3.76, 5.75, 29.0], [-2.69, 5.82, 28.59], [1.45, 2.99, 28.42], [-3.77, 8.65, 27.63], [-2.03, 2.65, 27.56], [-4.18, 4.05, 27.41], [0.23, 1.2, 27.23], [-5.99, 5.79, 27.23], [0.47, 6.13, 27.59], [-0.81, 8.55, 25.67], [-0.52, 0.65, 25.03]], "largest_force_eV_per_A": 0.019}, "notes_on_the_results": {"warnings": ["The joined cell has rearranged, moving an atom of Zn in ZnTe by 3.4 Å and an atom of Sr in Sr₃GeO by 1.6 Å, and another search could end elsewhere.", "The crystals have begun to react or mix, and the values include that. These atoms have lost at least half of their shortest bonds to their own crystal, and are bonded to the other: 1 Zn of ZnTe (from Te to Ge)."]}, "run_times": ["structure search with the learned potential PET-MAD and D3 (124 atoms): 469 s on 16 vCPUs (AMD EPYC).", "r²SCAN+rVV10 potentials and edges of a bulk crystal in our DFT code, 2 runs (2 to 20 atoms): 4 to 9 s each on 16 vCPUs (AMD EPYC).", "HSE06 band edges of a bulk crystal in our DFT code (2 atoms): 26 s on 16 vCPUs (Intel Xeon).", "HSE06 band edges of a bulk crystal in our DFT code (20 atoms): 9 s on 60 vCPUs (AMD EPYC).", "r²SCAN+rVV10 relaxation of a slab in our DFT code, 5 runs (54 to 124 atoms): 30 to 877 s each on 16 vCPUs (Intel Xeon).", "r²SCAN+rVV10 single point of a slab in our DFT code, 5 runs (54 to 124 atoms): 49 to 239 s each on 16 vCPUs (Intel Xeon)."]}